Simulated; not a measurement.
{"formula": "Y2Pd2O5", "space_group": "P4_2/m", "property": "lattice thermal conductivity", "of": {"temperature_K": 600}, "method": {"name": "the phonons' Boltzmann equation with three-phonon, four-phonon and isotope scattering, and wave-like tunnelling between branches, on forces from r²SCAN", "program": "The DFT code, phono3py 4.13 and FourPhonon 1.3, with our own scripts for the force constants", "known_error": "In our test of r²SCAN near 300 K on 44 crystals that are bonded in three dimensions, it lay typically 13% above single crystals' measured values and 50% above polycrystals', and one in ten was off by a factor of 2."}, "notes": ["The crystal is taken as perfectly ordered, and any mixing of its elements on one kind of site, as in a solid solution, would usually lower the conductivity, and greatly if their masses differ widely.", "The conductivity is a mean over directions, for the perfect lattice as it is at 0 K, whether or not that survives to this temperature.", "The force constants were fitted to the forces in 78 randomly displaced supercells, with Born charges found by perturbation theory with r²SCAN.", "The strongest bonds set the cubic forces' share, which says little of a loosely held atom.", "The carriers' medians are weighted by the heat that each mode carries, and that of the free path needn't be the product of the other two. These medians follow whichever modes still carry the heat, so more scattering can raise them.", "Branches are counted from the lowest at each wavevector.", "The phonons' mesh has 441 wavevectors, and a listed mode's share of the heat is that of all its equivalent wavevectors together. The modes nearest Γ also stand for the longer waves that the mesh misses, so their shares, and those of the lowest frequencies, depend on the mesh. The four-phonon rates are sampled at random, so the lifetime and share of a mode that is scattered mostly that way can be far off.", "Tunnelling between branches is in the conductivity, and is left out of the shares of the heat and of the medians.", "An element's sites are numbered in the order in which the structure lists them.", "Wavevectors q are in the reciprocal axes of the conventional cell.", "The remaining notes are on the crystal's structure and ground state.", "In our tests on compounds of Rh, Ir, Pd, Pt or Au with oxygen or a halogen, the gap in r²SCAN was typically 30 to 50% narrower than HSE06's, which may itself be too wide."], "structure": {"cell": {"a": 6.405, "c": 5.465}, "sites": [["Y", "4j", 0.1028, 0.2557, 0], ["Pd", "4j", 0.4046, 0.703, 0], ["O", "2e", 0, 0, 0.25], ["O", "8k", 0.1891, 0.6064, 0.2415]], "relaxed_in": "r²SCAN", "starting_structure": "a guess, made by putting other elements into another crystal's structure, and relaxing or resizing it with learned potentials"}, "values": {"conductivity_W_per_m_K": 3.6, "conductivity_by_axis_W_per_m_K": {"a": 3.2, "b": 3.2, "c": 4.4}, "isotopically_pure_conductivity_W_per_m_K": 3.6, "conductivity_in_100_nm_grains_W_per_m_K": 2.9, "conductivity_by_axis_within_one_100_nm_grain_W_per_m_K": {"a": 2.5, "b": 2.5, "c": 3.6}, "frequency_below_which_heat_is_carried_in_100_nm_grains_cm-1": {"50%": 69, "90%": 308}, "percent_of_heat_by_the_lowest_three_branches_in_100_nm_grains": 68, "lattice_thermal_diffusivity_mm2_per_s": 1.2, "isochoric_heat_capacity_MJ_per_m3_K": 3.12, "heat_carriers": {"median_free_path_nm": 19, "median_speed_km_per_s": 3.7, "median_lifetime_ps": 4.9, "percent_of_heat_capacity_that_carries_half_the_heat": 0.59}, "frequency_below_which_heat_is_carried_cm-1": {"50%": 61, "90%": 202}, "percent_of_heat_by_frequency_cm-1": {"0 to 50": 40, "50 to 100": 37, "100 to 150": 9, "150 to 200": 4, "200 to 250": 2, "250 to 300": 1, "300 to 350": 1, "350 to 400": 1, "400 to 450": 2, "over 450": 4}, "percent_of_heat_by_branch": {"1": 16, "2": 35, "3": 24, "4": 5, "5": 2, "6": 1, "7 to 54": 17}, "modes_that_carry_the_most_heat": [{"branch": 2, "at": "q = (1/7, 0, 1/9)", "equivalent_wavevectors": 8, "frequency_cm-1": 37, "speed_km_per_s": 3.8, "lifetime_ps": 26, "percent_of_heat": 6.3}, {"branch": 3, "at": "q = (1/7, 0, 0)", "equivalent_wavevectors": 4, "frequency_cm-1": 43, "speed_km_per_s": 6.0, "lifetime_ps": 15, "percent_of_heat": 5.7}, {"branch": 2, "at": "q = (1/7, 0, 0)", "equivalent_wavevectors": 4, "frequency_cm-1": 23, "speed_km_per_s": 4.8, "lifetime_ps": 22, "percent_of_heat": 5.5}, {"branch": 3, "at": "q = (0, 0, 1/9)", "equivalent_wavevectors": 2, "frequency_cm-1": 47, "speed_km_per_s": 6.8, "lifetime_ps": 21, "percent_of_heat": 4.6}, {"branch": 3, "at": "q = (1/7, 0, 1/9)", "equivalent_wavevectors": 8, "frequency_cm-1": 56, "speed_km_per_s": 5.6, "lifetime_ps": 6.0, "percent_of_heat": 3.3}, {"branch": 2, "at": "q = (1/7, 1/7, 1/9)", "equivalent_wavevectors": 8, "frequency_cm-1": 44, "speed_km_per_s": 3.9, "lifetime_ps": 14, "percent_of_heat": 3.3}, {"branch": 1, "at": "q = (1/7, 0, 1/9)", "equivalent_wavevectors": 8, "frequency_cm-1": 26, "speed_km_per_s": 3.9, "lifetime_ps": 10, "percent_of_heat": 2.7}, {"branch": 3, "at": "q = (1/7, 1/7, 0)", "equivalent_wavevectors": 4, "frequency_cm-1": 62, "speed_km_per_s": 5.7, "lifetime_ps": 8.3, "percent_of_heat": 2.4}], "heat_capacity_weighted_anharmonic_linewidth_percent_of_frequency": 3.8, "cubic_forces_at_classical_thermal_displacements_percent_of_harmonic": 22, "four_phonon_percent_of_heat_carrying_phonons_scattering": 16, "tunnelling_percent_of_conductivity": 16}, "ground_state": {"method": "r²SCAN", "program": "dft", "energy_above_hull_meV_per_atom": 3, "magnetic_order": "none"}, "notes_on_the_results": {"notes": ["The conductivity would be 17% higher without four-phonon scattering, and 1% lower in the relaxation-time approximation.", "Our own correction for the longest sound waves, which phono3py's mesh samples poorly, gives 13% of the conductivity.", "The grains' walls are taken to scatter every phonon. The conductivity in grains includes 0.58 W/(m K) of tunnelling, which was calculated again with the walls' scattering added to the modes' widths. The values by axis within one grain include tunnelling.", "Tunnelling isn't calculated again for the mean values without four-phonon scattering and with one isotope of each element, but is held at 0.58 W/(m K).", "By the fitted force constants, the lowest optical mode at Γ is 112 cm⁻¹, moving the atoms mostly along c, with 49% of its kinetic energy on Y, 26% on Pd and 25% on O (24% on O2); and the lowest mode of the waves that double the cell, at X, is 57 cm⁻¹, moving the atoms mostly along c, with 75% of its kinetic energy on Y, 15% on O and 10% on Pd. A mode can be low because its atoms are heavy, so these shares needn't show which atom is held most loosely.", "A separate calculation of its harmonic spectrum, by frozen waves, found no imaginary mode at its own wavevectors."]}, "run_times": {"this_property": ["Drawing of randomly displaced supercells: 2 s on 4 vCPUs (AMD EPYC).", "r²SCAN single point, 82 runs: from 8 s (54 atoms, 2×2×2 k-mesh) to 59 s (90 atoms, 18 k-points) on 16 vCPUs (AMD EPYC), summing to 25 min.", "r²SCAN DFPT permittivity and Born charges with their ground state (18 atoms, 72 k-points, further k-points of its own for the field's response): 24 s on 16 vCPUs (AMD EPYC).", "phono3py and FourPhonon, phonon Boltzmann transport with three-phonon scattering and randomly sampled four-phonon processes, after a fit of force constants to given forces (18 atoms, 441 three-phonon q-points): 3.9 min on 16 vCPUs (Intel Xeon).", "Together these used 7.8 vCPU-hours."]}}